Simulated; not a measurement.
{"film": "amorphous In–Ga–Zn oxide (In:Ga:Zn = 1:1:4)", "defect": "a doubly ionised oxygen vacancy", "series": "Oxygen vacancies in whole cells of amorphous In–Ga–Zn oxides, from film to film", "method": "Plane-wave PAW DFT in our DFT code, at the one k-point (¼, ¼, ¼) and at the film's own fixed lattice. r²SCAN found the structures, with the middle of a smooth cutoff at 330 eV in the searches and then at 540 eV. HSE06, DD-PBE0 and HISS are single points at those structures, at 510 eV. DD-PBE0 has 1/ε∞ = 0.272 of exact exchange, by the film's calculated ε∞, and HISS is a double range-separated hybrid. An even number of electrons was relaxed without spin, and then tested for a lower magnetic state in r²SCAN, but not in the hybrids. \"HSE06, relaxed\" has each structure converged again in HSE06. The search alone was at the k-point (½, ½, ½). A site is named by the metals about its O in the perfect film. A vacancy's site is the O's place that is left over when all O are matched to those by the least movement. The vacancy was relaxed at every O, and again with each near O halfway into it. Further starts came from a learned potential, which relaxed nine hard shakes at every O, and annealed the 16 lowest sites for 16 ps at up to 900 K. The neutral vacancy was relaxed at every O and about the lowest ionised forms, with metals drawn together, but had no anneal of its own, which may raise the level. A neutral form counts only if it keeps its electrons, though one that gives them to the conduction band may lie lower. A minimum or a hop wasn't kept if its atoms that move over 0.5 Å (16 or more, for a neutral form) form a chain across the cell, and so join their own images. A glass can relax for good when it's disturbed. So at low or limiting minima the defect was undone and the film relaxed, and any gain of over 0.05 eV was added back there, and at each minimum that is nearer to that film than to the first. That test can miss a gain, so a low site may still owe some of its depth to one. It can also find a gain that a form hadn't taken, which puts that form too high. A vacancy's O was put back in its own place and in other holes, 24 of them for the lowest sites. Hops between those minima were then tried in rounds, the likeliest to carry the flow first, by nudged elastic bands, and each saddle was converged and relaxed down both sides. It gets the lesser of their gains, and lies no lower than either. A converged elastic band also joins its own ends, at its top, and a low one that failed to was run longer, with twice the images. A band can step over a narrow saddle or a gain, or pass through a minimum or a hop that spans the cell, and so may join its ends too low. A minimum's chain across the cell was counted from the first film. But once the search had ended, up to two refused minima of charge +2 were tested further, if they lay over 0.05 eV under the lowest and had no chain as counted from a film that had relaxed for good. Each was kept if it stayed that low after more tests for a gain, and also after allowing for its change against plain vacancies in a cell four times as large. A gain that those tests found was also added back at any kept minimum that is nearer to its film than to every earlier one. The long-range barrier is the top of the lowest way that was found from a site to its own periodic image, over the cell's lowest site, without the zero-point energy. The diffusivity D is that of one defect in equilibrium on the whole periodic network, as the mean of three axes. The search aims at the lowest way in any direction, so D is often that of one channel, which repeats from cell to cell. Rates are from harmonic transition-state theory with quantum modes and no thermal expansion, times Skodje and Truhlar's tunnelling factor for a parabolic barrier. A prefactor is one saddle's rate divided by exp(−barrier/kT), so it includes the zero-point energy, which the barrier leaves out. Every method's rate has r²SCAN's prefactor, in which any other mode within 15 cm⁻¹ of zero counts as 15. The modes are the whole cell's, at the search's settings. A site's share of the time includes its vibrations' free energy, and a rate from the lowest site counts only for that site's share. Only the sites and saddles that matter most were converged at 540 eV, and have their own hybrids and modes. The rest keep the search's energies, moved as those moved on average, though a hybrid can reorder them by a few tenths of an eV. A linear fit of ours, of the hybrids' energies to interatomic distances, then picked any further minima of charge +2 that a hybrid might put under the lowest, and up to three of those were converged too. One was passed over if it lay in another relaxed film, or if its own or a neighbour's undoing showed a gain in r²SCAN, or by that fit one of over half its depth in a hybrid. No value is the fit's. It also picked saddles to converge, where their assumed heights made a hybrid's way across seem too low or too high. A step's free energy is never taken as lower than that of either end. Where unconverged minima more than halved D in that way, the weightiest were converged too. A missed hop would make D too low, and a missed deeper site too high. A real film also has rarer and deeper sites than one cell, and other defects that trap, so fewer defects should move more slowly there. A formation energy has the Fermi level at the same method's conduction edge, with the atoms at rest, counts O from ½O₂ and H from ½H₂, and has Kumagai and Oba's correction for a charge's images, as the mean over the cell's converged structures at that charge. The level is the Fermi level at which the lowest forms that were found at the two charges tie, wherever they lie in the cell. It's counted from that edge, so one in the gap is negative. D is the vacancy's, as the net flow of O that it carries, and not a tracer's. D at the edge is for the Fermi level at the conduction edge, if the ionised vacancy freely becomes the cell's lowest neutral one, which is assumed not to move. That one's hops would raise it, and a lower neutral form would lower it. It leaves out the charge +1, and the change in vibrations between those two. In, Ga and Zn count as bonded to O within 2.65, 2.35 and 2.5 Å, and to H within 2.45, 2.2 and 2.25. A bond to O is broken or made if it passes that by 0.15 Å on both sides.", "film's_making": "The film is modelled by 6 cubic, periodic and stoichiometric cells of 156 atoms, with no surface and no hydrogen of their own. A learned potential cooled each from a melt, at 10 K/ps from 1,900 to 700 K, at no pressure. 2 more of this film's cells were dropped for beginning to crystallise. r²SCAN relaxed the cells to zero pressure, though a cube keeps a shear stress of about 1 GPa, and aged them: it put a vacancy (neutral, and +2) or a proton at each O, or a hydride beside each metal atom, relaxed, undid that and relaxed again, and kept any form that was over 0.04 eV lower with no O–O or metal–metal bond. A wider search can still find lower ones. A sputtered or ALD film isn't made so, and its structure may differ.", "known_errors": "An ionised vacancy's change fills much of so small a cell, so one cell's figures are rough. In six cells of different compositions, r²SCAN's search went on with more starts at every O, about 65% more hops and a longer anneal at 1,000 K. That found a lower way across in three, by 0.10 to 0.32 eV, and moved the barrier by 0.13 eV (root mean square; 9%) and D at 300 °C by 0.9 of a decade. In 12 cells the lowest site and the two weightiest saddles were converged again in a cell eight times as large, in r²SCAN at the lower cutoff and with no new search. The heights of 19 saddles moved by 0.27 eV (root mean square; 19% of the mean barrier), and by up to 0.8, while 5 didn't converge. None of those cells was of lowered density. A minimum that is nearer to several relaxed films than to the first takes the greatest of their gains, which may be too much. At the search's own sites every method takes r²SCAN's gain, which the lowest has in about a third of the cells. Some of a site's depth in a hybrid may be a gain of the film's that r²SCAN lacks. The remaining tests were of single hops in such films. At the full cutoff and with opposite finite differences, 12 hops' r²SCAN prefactors moved by 0.08 of a decade (root mean square; 20%), but the harmonic approximation itself wasn't tested. At the same structures, 31 r²SCAN barriers differed in VASP by 0.05 eV (root mean square; 6%). Against the RPA at the same structures, 36 barriers of defects with H were on average 12% lower in r²SCAN, and 7 to 8% in HSE06 and DD-PBE0, while HISS's scattered by 12%. For 24 of bare vacancies, the root mean square difference was 5% in HSE06 and DD-PBE0, 10% in r²SCAN and 14% in HISS.", "lab_check": "We found no measured barrier or rate that is known to be this defect's, so these values are unchecked. Models of films' anneals and transistors' drift that were built on like calculations have missed their tests against measurements.", "cell": {"name": "cell 1", "atoms": "In12 Ga12 Zn48 O84", "side_Å": 12.49, "film's_density_g/cm³": 5.7, "defects_per_cm³": "5e+20"}, "search": "625 relaxations and 630 tried hops gave 494 minima and 297 saddles that were kept. Of those, 7 sites and 12 tops were converged at 540 eV and kept, which in r²SCAN at 300 °C have 99% of the defect's time and 82% of the resistance. The main ones are given.", "lowest_sites": [{"site": "O 115 (InZn3)", "film's_change": {"furthest_move": "O by 0.97 Å", "move_over_0.5_Å": "3 O, 3 Zn and 1 In", "bonds_broken": "2 In–O and 1 Zn–O", "bonds_made": "1 In–O and 4 Zn–O"}, "over_the_lowest_eV": {"r²SCAN": 0.0, "HSE06": 0.0, "DD-PBE0": 0.0, "HISS": 0.07, "HSE06, relaxed": 0.0}, "share_of_the_defect's_time_in_r²SCAN": {"100 °C": "18%", "400 °C": "13%"}}, {"site": "O 115 (InZn3)", "film's_change": {"furthest_move": "O by 0.94 Å", "move_over_0.5_Å": "5 O, 3 Zn and 1 In", "bonds_broken": "2 In–O and 3 Zn–O", "bonds_made": "2 In–O and 5 Zn–O"}, "over_the_lowest_eV": {"r²SCAN": 0.01, "HSE06": 0.01, "DD-PBE0": 0.0, "HISS": 0.0, "HSE06, relaxed": 0.01}, "share_of_the_defect's_time_in_r²SCAN": {"100 °C": "5%", "400 °C": "5%"}}, {"site": "O 115 (InZn3)", "film's_change": {"furthest_move": "O by 0.95 Å", "move_over_0.5_Å": "2 O, 2 Zn and 1 In", "bonds_broken": "2 In–O", "bonds_made": "1 In–O and 2 Zn–O"}, "over_the_lowest_eV": {"r²SCAN": 0.02, "HSE06": 0.03, "DD-PBE0": 0.03, "HISS": 0.1, "HSE06, relaxed": 0.03}, "share_of_the_defect's_time_in_r²SCAN": {"100 °C": "75%", "400 °C": "76%"}}], "lowest_way_across_in_r²SCAN": {"steps": 14, "sites": "O 102 (In2Zn), O 85 (GaZn2), O 117 (InGaZn2), O 85 (GaZn2), O 128 (InGaZn), O 115 (InZn3), O 141 (InGaZn), O 102 (In2Zn)"}, "limiting_steps": [{"step": "the film rearranges about the defect", "top": "a saddle", "sites": ["GaZn2"], "O_moves_Å": 1.52, "film's_change": {"furthest_move": "O by 1.52 Å", "move_over_0.5_Å": "1 O", "bonds_broken": "1 In–O and 1 Zn–O", "bonds_made": "1 Ga–O"}, "moving_O's_metals": "Ga at 1.80 Å (4 O), Zn at 1.90 Å (4 O)", "atoms_within_3.5_Å_of_the_moving_O_xyz": "O 0.00 0.00 0.00; Ga -1.27 -1.10 -0.66; Zn 0.29 1.17 1.47; Ga 1.39 -1.89 1.45; Zn -0.66 1.03 -2.60; O -1.61 1.11 2.17; O -2.77 -0.83 0.47; O -1.74 -0.49 -2.34; O -0.11 -1.63 2.53; O 1.89 -0.72 -2.28; O 1.23 -2.82 -0.14; O 2.91 -1.01 0.53; In -2.86 1.32 0.47; Zn -2.10 -0.94 2.33; Zn 0.93 3.08 -0.76; O 0.36 3.12 1.12; O -1.46 -2.93 -0.91; O 0.75 2.23 -2.46; Ga 2.57 -1.94 -1.12; O 2.19 1.55 2.19", "imaginary_wavenumber_cm⁻¹": 144, "over_the_lowest_site_eV": {"r²SCAN": 1.58, "HSE06": 1.72, "DD-PBE0": 1.77, "HISS": 2.01, "HSE06, relaxed": 1.72}, "prefactor_from_r²SCAN's_lowest_site_THz": {"100 °C": 100.0, "200 °C": 82.0, "300 °C": 73.0, "400 °C": 68.0}, "share_of_the_network's_resistance_in_r²SCAN": {"100 °C": "36%", "400 °C": "23%"}}, {"step": "O moves into the vacancy", "top": "a saddle", "sites": ["InGaZn", "InGaZn"], "O_moves_Å": 1.57, "film's_change": {"furthest_move": "O by 1.57 Å", "move_over_0.5_Å": "4 O and 1 Zn", "bonds_broken": "1 In–O, 1 Ga–O and 2 Zn–O", "bonds_made": "1 In–O and 3 Zn–O"}, "moving_O's_metals": "Ga at 1.87 Å (5 O), In at 1.98 Å (4 O), Zn at 2.45 Å (5 O)", "atoms_within_3.5_Å_of_the_moving_O_xyz": "O 0.00 0.00 0.00; Ga -1.32 1.20 -0.55; In 1.31 -1.48 0.13; Zn -0.85 -1.51 -1.74; Zn 0.34 1.47 2.14; O -0.37 2.54 0.55; O -1.41 0.27 -2.39; O -2.68 0.68 0.61; O 0.01 -2.91 -0.75; O 2.88 -1.34 -1.12; O 2.24 1.92 1.68; O -1.18 0.50 3.23", "imaginary_wavenumber_cm⁻¹": 152, "over_the_lowest_site_eV": {"r²SCAN": 1.57, "HSE06": 1.66, "DD-PBE0": 1.68, "HISS": 1.82, "HSE06, relaxed": 1.66}, "prefactor_from_r²SCAN's_lowest_site_THz": {"100 °C": 52.0, "200 °C": 50.0, "300 °C": 49.0, "400 °C": 48.0}, "share_of_the_network's_resistance_in_r²SCAN": {"100 °C": "16%", "400 °C": "14%"}}, {"step": "the film rearranges about the defect", "top": "a saddle", "sites": ["InZn2"], "O_moves_Å": 0.71, "film's_change": {"furthest_move": "In by 0.74 Å", "move_over_0.5_Å": "1 In, 1 O and 1 Zn", "bonds_broken": "1 In–O", "bonds_made": "1 In–O and 1 Zn–O"}, "moving_O's_metals": "Zn at 1.95 Å (4 O), In at 2.09 Å (5 O), In at 2.15 Å (5 O)", "atoms_within_3.5_Å_of_the_moving_O_xyz": "O 0.00 0.00 0.00; Zn -1.79 0.64 0.42; In 0.87 -1.47 -1.21; In 1.68 0.50 1.24; O 2.59 -0.35 -0.55; O -2.56 -1.25 0.06; O 0.49 -0.52 2.86; O -0.05 -3.02 -0.11; O 1.45 2.61 0.96; In -0.04 -2.53 1.94; O 0.05 2.76 -1.76; O -2.12 2.60 0.33; Zn -0.06 1.49 -3.09; O -2.58 0.60 2.25", "imaginary_wavenumber_cm⁻¹": 46, "over_the_lowest_site_eV": {"r²SCAN": 1.57, "HSE06": 1.78, "DD-PBE0": 1.82, "HISS": 2.06, "HSE06, relaxed": 1.77}, "prefactor_from_r²SCAN's_lowest_site_THz": {"100 °C": 98.0, "200 °C": 83.0, "300 °C": 76.0, "400 °C": 73.0}, "share_of_the_network's_resistance_in_r²SCAN": {"100 °C": "13%", "400 °C": "10%"}}, {"step": "the film rearranges about the defect", "top": "a saddle", "sites": ["In2Zn"], "O_moves_Å": 0.8, "film's_change": {"furthest_move": "O by 1.10 Å", "move_over_0.5_Å": "4 O, 1 In and 3 Zn", "bonds_broken": "1 In–O and 3 Zn–O", "bonds_made": "1 In–O and 4 Zn–O"}, "moving_O's_metals": "Zn at 1.97 Å (5 O), In at 2.04 Å (5 O), In at 2.06 Å (5 O)", "atoms_within_3.5_Å_of_the_moving_O_xyz": "O 0.00 0.00 0.00; Zn 0.67 -1.47 -1.13; In -0.53 0.73 1.83; In 0.59 1.64 -1.10; O 1.80 -0.11 -2.21; O -0.34 2.79 0.56; O -0.48 -1.53 2.54; Zn -3.02 -0.13 0.16; O 0.16 -3.03 0.07; In 1.24 -2.35 1.72; O 2.48 -2.18 -0.21; O -2.54 0.46 2.19; O -0.60 -2.32 -2.47", "imaginary_wavenumber_cm⁻¹": 37, "over_the_lowest_site_eV": {"r²SCAN": 1.55, "HSE06": 1.67, "DD-PBE0": 1.7, "HISS": 1.86}, "prefactor_from_r²SCAN's_lowest_site_THz": {"100 °C": 2.2, "200 °C": 2.1, "300 °C": 2.1, "400 °C": 2.1}, "share_of_the_network's_resistance_in_r²SCAN": {"100 °C": "0%", "400 °C": "0%"}, "sets_the_barrier_in": ["r²SCAN", "HSE06", "DD-PBE0", "HISS", "HSE06, relaxed"], "notes": ["Here, a run in relaxed HSE06 failed."]}], "long-range_barrier_eV": {"r²SCAN": 1.55, "HSE06": 1.67, "DD-PBE0": 1.7, "HISS": 1.86, "HSE06, relaxed": 1.67}, "its_range_across_methods": {"eV": 0.31, "percent_of_their_mean": 18}, "that_barrier_plus_the_lowest_site's_formation_energy_eV": {"r²SCAN": 3.55, "HSE06": 3.87, "DD-PBE0": 4.7, "HISS": 5.0, "HSE06, relaxed": 3.91}, "plainly_relaxed_vacancies_over_the_lowest_site_in_r²SCAN_eV": {"least": 0.05, "median": 1.55}, "level_(+2/0)_between_the_lowest_forms,_from_the_conduction_edge_eV": {"r²SCAN": 0.24, "HSE06": 0.04, "DD-PBE0": -0.33, "HISS": -0.18, "HSE06, relaxed": 0.02}, "diffusivity": {"100 °C": {"log10_of_D_in_cm²/s": {"r²SCAN": -22.3, "HSE06": -24.2, "DD-PBE0": -24.7, "HISS": -26.8, "HSE06, relaxed": -24.2}, "range_in_decades": 4.5, "log10_of_D_at_the_edge": {"r²SCAN": -22.3, "HSE06": -24.2, "DD-PBE0": -32.5, "HISS": -31.1, "HSE06, relaxed": -24.2}}, "200 °C": {"log10_of_D_in_cm²/s": {"r²SCAN": -17.9, "HSE06": -19.4, "DD-PBE0": -19.8, "HISS": -21.5, "HSE06, relaxed": -19.4}, "range_in_decades": 3.6, "log10_of_D_at_the_edge": {"r²SCAN": -17.9, "HSE06": -19.4, "DD-PBE0": -25.7, "HISS": -24.7, "HSE06, relaxed": -19.4}}, "300 °C": {"log10_of_D_in_cm²/s": {"r²SCAN": -15.1, "DD-PBE0": -16.6, "HISS": -18.0}, "range_in_decades": 2.9, "log10_of_D_at_the_edge": {"r²SCAN": -15.1}}, "400 °C": {"log10_of_D_in_cm²/s": {"r²SCAN": -13.1, "HSE06": -14.1, "DD-PBE0": -14.4, "HISS": -15.6, "HSE06, relaxed": -14.1}, "range_in_decades": 2.4, "log10_of_D_at_the_edge": {"r²SCAN": -13.1, "HSE06": -14.1, "DD-PBE0": -18.1, "HISS": -17.4, "HSE06, relaxed": -14.1}}}, "Arrhenius_fit_of_D": {"activation_energy_eV": {"r²SCAN": 1.53, "HSE06": 1.67, "DD-PBE0": 1.72, "HISS": 1.87, "HSE06, relaxed": 1.67}, "log10_of_D0_in_cm²/s": {"r²SCAN": -1.7, "HSE06": -1.6, "DD-PBE0": -1.5, "HISS": -1.6, "HSE06, relaxed": -1.6}}, "notes": ["The defect was undone at 39 minima of charge +2, and the film gained under 0.05 eV at each.", "At 1 of these sites and saddles the modes failed, or didn't suit a minimum or a saddle, so the others' stand in.", "In relaxed HSE06 the barrier rests on a top that has only its HSE06 single point, moved as the others' were.", "At 1 of the converged sites and tops the run in relaxed HSE06 failed or moved away, so the HSE06 single point stands in, plus the others' mean change on relaxing."], "run_times": ["rough r²SCAN relaxations of a search, in our DFT code (156 atoms): 28 s on 8 vCPUs (AMD EPYC).", "rough r²SCAN searches for saddles, from guesses or nudged elastic bands, with their descents, in our DFT code, 198 runs (155 atoms): 24 to 157 s each on one H200.", "rough r²SCAN relaxations of a search, in our DFT code, 140 runs (156 atoms): 8 to 41 s each on one H200.", "rough r²SCAN relaxations of a search, in our DFT code, 9 runs (156 atoms): 12 to 29 s each on one H100.", "rough r²SCAN searches for saddles, from guesses or nudged elastic bands, with their descents, in our DFT code, 12 runs (155 atoms): 37 to 127 s each on one H100.", "rough r²SCAN nudged elastic bands with twice the images, and their saddles and descents, in our DFT code (155 atoms): 48 s on one H200.", "r²SCAN relaxation and single point, in our DFT code, 6 runs (155 atoms): 12 to 23 s each on one H200.", "single points in HSE06, DD-PBE0, HISS, with the search for lower states, in our DFT code, 19 runs (155 atoms): 35 to 59 s each on one H200.", "HSE06 relaxation and single point, in our DFT code, 7 runs (155 atoms): 18 to 31 s each on one H200.", "the whole cell's rough r²SCAN force constants, by finite differences, in our DFT code, 18 runs (155 atoms): 104 to 148 s each on one H200.", "r²SCAN relaxation and single point, in our DFT code (155 atoms): 18 s on one H100.", "r²SCAN saddle search and single point, in our DFT code, 11 runs (155 atoms): 12 to 21 s each on one H200.", "HSE06 saddle search and single point, in our DFT code, 11 runs (155 atoms): 22 to 75 s each on one H200.", "r²SCAN saddle search and single point, in our DFT code (155 atoms): 19 s on one H100.", "the whole cell's rough r²SCAN force constants, by finite differences, in our DFT code (155 atoms): 136 s on one H100.", "the molecule O₂ in each method, in our DFT code (2 atoms): 50 s on one H200."]}